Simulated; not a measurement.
{"formula": "Ag2Hf3OF12", "space_group": "R-3m", "property": "band gap", "method": {"name": "HSE06, without phonons or spin–orbit coupling, but for the values that name the coupling", "program": "dft", "known_error": "In our tests on crystals other than halides to which it gave 4 to 6 eV, HSE06 missed 14 measured band gaps by 0.4 eV on average, nearly always too narrow, and 28 edges of absorption by as much, either way."}, "notes": ["The change that spin–orbit coupling makes to the gap is from HSE06 made self-consistent with it.", "Coordinates of k are in the reciprocal axes of the conventional cell."], "structure": {"cell": {"a": 7.605, "c": 27.001}, "sites": [["Ag", "3a", 0, 0, 0], ["Ag", "3b", 0, 0, 0.5], ["Ag", "6c", 0, 0, 0.134], ["Hf", "18h", 0.1515, 0.8485, 0.2671], ["O", "6c", 0, 0, 0.2833], ["F", "18f", 0.347, 0, 0], ["F", "18h", 0.1119, 0.8881, 0.5877], ["F", "18h", 0.1433, 0.8567, 0.194], ["F", "18h", 0.1606, 0.8394, 0.9185]], "relaxed_in": "r²SCAN", "starting_structure": "a guess, made by putting other elements into another crystal's structure, and relaxing or resizing it with learned potentials"}, "values": {"band_gap_eV": 5.11, "gap_type": "indirect", "valence_top_at": "zone-boundary point k = (0, 0.5, 1)", "conduction_bottom_at": "Γ", "least_direct_gap_eV": 5.15, "least_direct_gap_at": "Γ", "band_gap_with_spin_orbit_eV": 5.02, "least_direct_gap_with_spin_orbit_eV": 5.05}, "ground_state": {"method": "r²SCAN", "program": "dft", "energy_above_hull_meV_per_atom": 0, "band_gap_eV": 3.52, "band_gap_with_spin_orbit_eV": 3.43, "magnetic_order": "none"}, "run_times": {"this_property": ["HSE06 single point with band energies (36 atoms, 16 k-points, bands at 2 k-points): 42 s on 16 vCPUs (AMD EPYC).", "HSE06 single point (36 atoms, 16 k-points): 21 s on 16 vCPUs (AMD EPYC).", "HSE06+SOC single point (36 atoms, 16 k-points): 2.0 min on 32 vCPUs (AMD EPYC).", "Together these used 82 vCPU-minutes."]}}